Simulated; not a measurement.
{"property": "cleavage with guests", "host": "AlN", "host_structure": "wurtzite", "plane": "(1 0 -1 0)", "guest": "Se on N sites", "coverage": "1.62 per nm², which is 1 in 4 of the plane's own cells", "series": ["The cleavage of wurtzite AlN on (1 0 -1 0), with guests on N sites, 1 in 4 cells", "The cleavage of wurtzite AlN on (1 0 -1 0), with Se on N sites"], "definition": "The guests lie in an ordered sheet at the cut. The work of separation is the energy to part the crystal at a cut, per unit area, and so is the sum of the two new faces' energies. The rigid one moves the two sides apart with no atom relaxed, and the traction is its slope with the opening. The relaxed work's change for each guest is the guest's energy on the new face less that in the crystal, which is the segregation energy in Rice and Wang's theory of embrittlement. A negative one weakens the crystal. The number of guests is fixed, as in a fast fracture, and every cell is neutral. The relaxed work takes them from their lowest form in the crystal to their lowest on a face, and the rigid one parts the crystal as it has relaxed around them. The rigid values are those of one cut. The cut one layer further along, or one that leaves the guests on the other half, can be weaker. Other defects of the same atoms in the crystal, such as an interstitial guest beside a vacancy, weren't searched, and may be lower. The z axis is the plane's normal, so a slab's upper face is (1 0 -1 0).", "method": "r²SCAN in VASP 6.6.1 (a patched build), on 64 sites that are 10.8 Å thick, in a cell of 7.96 × 7.96 Å at 77°, with about 12.5 Å of vacuum once they're apart. The learned potential PET-MAD ranked the plane's cuts, of which r²SCAN's lowest was taken, and searched the clean faces for a reconstruction in this cell. It then relaxed the guest from the faces' outermost N sites, and from each sort of N site in the crystal, in 87 relaxations. r²SCAN relaxed the lowest forms, and every value and structure here is DFT's. In the crystal the plane's lattice and the cell's lean were held, and its height relaxed on the coarser mesh, so the traction at no opening isn't quite zero. Moments were tried with the guest in the crystal and on a face. Proposed forms in which a layer peels off were left out, since in a metastable crystal they begin another phase. So were clean faces on which the search's heat or hard shakes had put an atom on another element's site, or sunk one metal below another, which takes diffusion. The slab's middle, with 16 of its atoms, was held as in the crystal. The rest was relaxed on 8 k-points, and the energy is on 25 k-points, with Gaussian smearing of 0.1 eV and, where its faces differ, a dipole correction. A relaxation had that only if the slab has a gap and its two vacuum levels differ by over 1 eV. The closed cell has the same points in the plane, and its cut was opened by lengthening its third vector, with fewer points along that as it opens. All values are from plane waves to 600 eV and the PAW datasets Al, N_GW_new and Se_GW. Stresses were corrected for the basis's Pulay stress. Moments, parallel on each face, were tried on the atoms that lose bonds, in the rigid cut and in any low slab with a gap under 0.6 eV. A magnetic state is given if it's over 4 meV lower, so where moments are just setting in, a traction can be too high by a few per cent of the peak. PBEsol and r²SCAN+rVV10 repeated the key energies, and the traction at r²SCAN's peak, as single points on its structures, strained to their own lattices, but for r²SCAN+rVV10, which is on r²SCAN's. HSE06 repeated the relaxed work on the unstrained structures and 4 k-points, with r²SCAN's change to the finer mesh added. The other functionals had the starting moments of r²SCAN's magnetic states, and tried no others. Bader's charges are from critic2. Neighbours are listed out to 2.30 Å, or to 1.22 times the nearest one's distance if that is more, and gaps are those on the k-mesh. There is no spin–orbit coupling, zero-point motion or temperature.", "known_errors": "Values of this sort haven't been checked against measurements. In a few tests, a finer k-mesh, a thicker slab or single points in a second code, our DFT code, moved a guest's change in the relaxed work by about 0.01 eV, or under 1% of its cell's work. A harder search of 9 random cases moved none by over 0.01 eV. Those forms are included, but a face, or a guest on a site, may have a lower one too. The changes in the rigid work and the traction depend far more on the guest's form, and on how it lies to the cut: with N in AlN, two equally low forms give the first as 0.0 and −1.0 eV. ", "doubts": ["Some of these results are doubtful; see the notes after them."], "change_in_the_relaxed_work_eV_per_guest": {"r2SCAN": -5.38, "PBEsol": -5.05, "r2SCAN+rVV10": -5.39, "HSE06": -5.3}, "agreement_on_that_change": "The methods agree on the sign. They span 0.34 eV, or 6% of their mean size.", "change_in_the_relaxed_work_percent": {"r2SCAN": -28.8, "PBEsol": -27.8, "r2SCAN+rVV10": -26.7, "HSE06": -29.4}, "change_in_the_rigid_work_eV_per_guest": {"r2SCAN": -4.01, "PBEsol": -3.83, "r2SCAN+rVV10": -4.0}, "change_in_the_peak_traction_percent": {"r2SCAN": -11.0, "PBEsol": -11.6, "r2SCAN+rVV10": -10.7}, "agreement_on_the_traction's_change": "The methods agree on the sign. They span 0.9 percentage points, or 8% of their mean size.", "relaxed_work_of_separation_J_per_m2": {"with_guests": {"r2SCAN": 3.45, "PBEsol": 3.39, "r2SCAN+rVV10": 3.84, "HSE06": 3.3}, "clean": {"r2SCAN": 4.84, "PBEsol": 4.69, "r2SCAN+rVV10": 5.24, "HSE06": 4.67}}, "peak_traction_GPa": {"with_guests": {"r2SCAN": 39.7, "PBEsol": 37.2, "r2SCAN+rVV10": 40.5}, "clean": {"r2SCAN": 44.5, "PBEsol": 42.1, "r2SCAN+rVV10": 45.3}}, "cut": {"bonds_broken_in_the_cell": "8 Al–N of 1.89 Å", "outermost_atoms": "4 Al + 4 N on both faces", "gap_between_its_atomic_planes_ang": 1.79}, "perfect_crystal_r2SCAN": {"space_group": "P6_3mc (186)", "conventional_cell_to_which_the_indices_refer": {"a_ang": 3.105, "c_ang": 4.975, "gamma": 120.0}, "gap_eV": 4.93, "atoms": [{"element": "Al", "neighbours_ang": "3 N at 1.887, 1 N at 1.899", "bader_charge_e": 2.41}, {"element": "N", "neighbours_ang": "3 Al at 1.887, 1 Al at 1.899", "bader_charge_e": -2.41}]}, "guest_in_the_crystal_r2SCAN": {"distance_from_the_cut's_middle_ang": 0.78, "neighbours_ang": "2 Al at 2.278, 1 Al at 2.329, 1 Al at 2.373", "bader_charge_e": -1.63, "moment_muB": 0.0, "expansion_along_the_normal_ang": 0.15, "gap_eV": 0.81, "starts_on_the_coarser_mesh": [{"start": "one of the search's", "energy_eV": 0.43, "distance_from_the_cut's_middle_ang": 0.79, "neighbours_ang": "2 Al at 2.280, 1 Al at 2.331, 1 Al at 2.362"}, {"start": "a trial of moments on every atom", "ended": "as the one given"}, {"start": "a shake of the best", "energy_eV": 0.0}], "structure": {"cell_ang": [[6.21, -4.975, 0.0], [6.21, 4.975, 0.0], [0.0, 0.0, 10.907]], "atoms_ang": ["Al 0.000 -0.172 1.457", "N 0.000 -2.005 0.918", "Al 1.578 -2.504 1.845", "N 1.570 -4.381 1.831", "Al 1.486 -0.024 3.637", "N 1.584 -1.942 3.653", "Al 3.135 -2.506 4.539", "N 3.129 -4.401 4.533", "Al 3.120 -0.003 6.297", "N 3.115 -1.900 6.346", "Al 4.655 -2.472 7.271", "N 4.617 -4.384 7.244", "Al 4.664 0.082 9.038", "N 4.626 -1.810 9.055", "Al 6.210 -2.035 10.013", "Al 3.103 0.023 0.907", "N 3.096 -1.874 0.889", "Al 4.654 -2.440 1.827", "N 4.573 -4.315 1.860", "Al 4.640 0.015 3.633", "N 4.666 -1.878 3.637", "Al 6.210 -2.463 4.558", "N 6.210 -4.337 4.633", "Al 6.210 0.001 6.329", "N 6.210 -1.890 6.375", "Al 7.765 -2.472 7.271", "N 7.803 -4.384 7.244", "Al 7.756 0.082 9.038", "N 7.794 -1.810 9.055", "Al 9.290 -2.484 10.007", "N 9.360 -4.372 9.990", "Al 6.210 0.097 0.957", "N 6.210 -1.786 0.948", "Al 7.766 -2.440 1.827", "N 7.847 -4.315 1.860", "Al 7.779 0.015 3.633", "N 7.754 -1.878 3.637", "Al 9.284 -2.506 4.539", "N 9.290 -4.401 4.533", "Al 9.300 -0.003 6.297", "N 9.304 -1.900 6.346", "Al 10.862 -2.499 7.217", "N 10.869 -4.381 7.230", "Al 10.616 -0.113 8.937", "N 10.838 -1.962 9.043", "Al 12.419 -2.468 9.993", "N 12.419 -4.408 9.990", "Al 9.317 0.023 0.907", "N 9.323 -1.874 0.889", "Al 10.842 -2.504 1.845", "N 10.849 -4.381 1.831", "Al 10.933 -0.024 3.637", "N 10.836 -1.942 3.653", "Al 12.419 -2.488 4.527", "N 12.419 -4.389 4.539", "Al 12.419 0.014 6.377", "N 12.419 -1.890 6.345", "Al 13.976 -2.499 7.217", "N 13.969 -4.381 7.230", "Al 14.223 -0.113 8.937", "N 14.001 -1.962 9.043", "Al 15.549 -2.484 10.007", "N 15.479 -4.372 9.990", "Se 6.210 -4.361 10.124"]}}, "guest_on_a_face_r2SCAN": {"face": "upper", "height_over_the_host's_outermost_atom_ang": 0.67, "neighbours_ang": "2 Al at 2.445, 1 Al at 2.509", "bader_charge_e": -1.51, "moment_muB": 0.0, "slab_gap_eV": 1.0, "ionisation_energy_of_the_highest_filled_level_which_may_be_a_surface_state_eV": {"upper_face": 4.16, "lower_face": 3.58}, "moment_muB_per_cell": 1.0, "starts_on_the_coarser_mesh": [{"start": "one of the search's", "energy_eV": 0.43, "face": "upper", "height_over_the_host's_outermost_atom_ang": 0.73, "neighbours_ang": "2 Al at 2.441, 1 Al at 2.520"}, {"start": "one of the search's", "energy_eV": 0.99, "face": "upper", "height_over_the_host's_outermost_atom_ang": 0.67, "neighbours_ang": "2 Al at 2.395, 1 Al at 2.500"}, {"start": "a trial of moments", "ended": "as the one given"}, {"start": "a trial of moments", "energy_eV": 0.58, "face": "upper", "height_over_the_host's_outermost_atom_ang": 0.61, "neighbours_ang": "2 Al at 2.381, 1 Al at 2.513", "moment_muB": 0.04}, {"start": "a shake of the best", "energy_eV": 0.0}], "structure": {"cell_ang": [[6.21, -4.975, 0.0], [6.21, 4.975, 0.0], [0.0, 0.0, 21.5]], "atoms_ang": ["Al 0.000 0.865 6.563", "N 0.000 -2.384 6.311", "Al 1.552 -1.792 7.027", "N 1.553 -4.874 7.106", "Al 1.553 -0.030 9.014", "N 1.552 -1.899 8.985", "Al 3.105 -2.476 9.835", "N 3.105 -4.375 9.835", "Al 3.105 0.011 11.628", "N 3.105 -1.887 11.628", "Al 4.659 -2.496 12.502", "N 4.674 -4.396 12.556", "Al 4.585 0.058 14.266", "N 4.584 -1.826 14.264", "Al 6.209 -1.775 15.142", "Al 3.105 0.864 6.565", "N 3.105 -2.383 6.313", "Al 4.657 -1.791 7.029", "N 4.658 -4.874 7.103", "Al 4.659 -0.029 9.019", "N 4.657 -1.899 8.987", "Al 6.209 -2.476 9.835", "N 6.209 -4.375 9.835", "Al 6.209 0.011 11.628", "N 6.209 -1.887 11.628", "Al 7.759 -2.496 12.502", "N 7.745 -4.396 12.556", "Al 7.834 0.058 14.266", "N 7.835 -1.826 14.264", "Al 9.335 -2.585 14.974", "N 9.341 -4.337 15.143", "Al 6.209 0.864 6.568", "N 6.209 -2.382 6.313", "Al 7.762 -1.791 7.029", "N 7.761 -4.874 7.103", "Al 7.760 -0.029 9.019", "N 7.762 -1.899 8.987", "Al 9.314 -2.476 9.835", "N 9.314 -4.375 9.835", "Al 9.314 0.011 11.628", "N 9.314 -1.887 11.628", "Al 10.885 -2.464 12.509", "N 10.866 -4.350 12.467", "Al 10.800 -0.011 14.406", "N 10.932 -1.913 14.359", "Al 12.419 -2.739 15.352", "N 12.419 -4.694 15.117", "Al 9.314 0.864 6.565", "N 9.314 -2.383 6.313", "Al 10.867 -1.792 7.027", "N 10.866 -4.874 7.106", "Al 10.866 -0.030 9.014", "N 10.867 -1.899 8.985", "Al 12.419 -2.476 9.835", "N 12.419 -4.375 9.835", "Al 12.419 0.011 11.628", "N 12.419 -1.887 11.628", "Al 13.953 -2.464 12.509", "N 13.973 -4.350 12.467", "Al 14.039 -0.011 14.406", "N 13.906 -1.913 14.359", "Al 15.503 -2.585 14.974", "N 15.497 -4.337 15.143", "Se 6.209 -4.124 16.022"]}}, "clean_slab_r2SCAN": {"slab_gap_eV": 3.51, "ionisation_energy_of_the_highest_filled_level_which_may_be_a_surface_state_eV": 5.92, "largest_move_from_the_crystal's_sites_ang": 0.91}, "rigid_opening_with_guests_r2SCAN": {"columns": ["opening_ang", "energy_J_per_m2", "traction_GPa", "gap_eV", "largest_moment_muB"], "rows": ["0 | 0.0 | 0.01 | 0.81 | 0.08", "0.25 | 0.525 | 34.4 | 0.61 | 0.08", "0.45 | 1.284 | 39.7 | 0.41 | 0.08", "0.65 | 2.059 | 37.0 | 0.2 | 0.08", "0.9 | 2.895 | 29.6 | 0.0 | 0.07", "1.4 | 3.989 | 15.0 | 0.0 | 0.07", "2.2 | 4.663 | 4.27 | 0.0 | 0.07", "apart | 4.965 | – | 0.0 | 0.05"]}, "rigid_opening_clean_r2SCAN": {"columns": ["opening_ang", "energy_J_per_m2", "traction_GPa", "gap_eV"], "rows": ["0 | 0.0 | 0.0 | 4.93", "0.25 | 0.578 | 38.1 | 4.64", "0.45 | 1.426 | 44.5 | 4.35", "0.65 | 2.302 | 42.3 | 4.01", "0.9 | 3.273 | 35.0 | 3.47", "1.4 | 4.626 | 19.7 | 2.49", "2.2 | 5.569 | 6.28 | 1.83", "apart | 6.005 | – | 1.73"]}, "notes_on_the_results": {"doubts": ["The clean slab's relaxation reaches its held middle, whose bonds changed by up to 1.4% and whose forces reach 0.5 eV/Å. So a thicker slab may give a lower work."]}, "run_times": ["r²SCAN relaxation of the crystal, in VASP (4 atoms): 196 s on 16 vCPUs (AMD EPYC).", "a search of cuts and their faces on the learned potential PET-MAD (16 atoms): 125 s on 16 vCPUs (AMD EPYC).", "r²SCAN relaxation of a slab, in VASP, 2 runs (16 atoms): 266 to 466 s each on 16 vCPUs (AMD EPYC).", "r²SCAN relaxation of a slab, from a shake, in VASP (16 atoms): 495 s on 16 vCPUs (AMD EPYC).", "a search of faces in a wider cell on the learned potential PET-MAD (64 atoms): 728 s on 16 vCPUs (AMD EPYC).", "r²SCAN relaxation of a slab, in VASP, 5 runs (64 atoms): 514 to 2,435 s each on 32 vCPUs (AMD EPYC, Intel Xeon).", "r²SCAN relaxation of a slab, from a shake, in VASP, 2 runs (64 atoms): 3,745 to 3,882 s each on 32 vCPUs (AMD EPYC).", "a search of a guest's sites on the learned potential PET-MAD (64 atoms): 608 s on 16 vCPUs (AMD EPYC).", "r²SCAN single point of the closed cell, in VASP, 5 runs (64 atoms): 88 to 1,271 s each on 32 vCPUs (AMD EPYC, Intel Xeon).", "r²SCAN single point of a slab, in VASP, 7 runs (64 atoms): 296 to 6,392 s each on 32 vCPUs (AMD EPYC).", "r²SCAN single point of a partly opened cut, in VASP, 17 runs (64 atoms): 334 to 3,126 s each on 32 vCPUs (AMD EPYC, Intel Xeon).", "PBEsol relaxation of the crystal, in VASP (4 atoms): 38 s on 16 vCPUs (AMD EPYC).", "PBEsol single point of the closed cell, in VASP, 2 runs (64 atoms): 258 to 905 s each on 32 vCPUs (AMD EPYC).", "PBEsol single point of a slab, in VASP, 4 runs (64 atoms): 474 to 1,403 s each on 32 vCPUs (AMD EPYC).", "PBEsol single point of a partly opened cut, in VASP, 2 runs (64 atoms): 343 to 925 s each on 32 vCPUs (AMD EPYC, Intel Xeon).", "r²SCAN+rVV10 single point of the closed cell, in VASP, 2 runs (64 atoms): 637 to 1,382 s each on 32 vCPUs (AMD EPYC).", "r²SCAN+rVV10 single point of a slab, in VASP, 4 runs (64 atoms): 865 to 2,619 s each on 32 vCPUs (AMD EPYC, Intel Xeon).", "r²SCAN+rVV10 single point of a partly opened cut, in VASP, 2 runs (64 atoms): 528 to 1,900 s each on 32 vCPUs (AMD EPYC).", "HSE06 single point of the closed cell, in VASP, 2 runs (64 atoms): 988 to 2,114 s each on 32 vCPUs (AMD EPYC).", "HSE06 single point of a slab, in VASP, 2 runs (64 atoms): 2,573 to 3,424 s each on 32 vCPUs (AMD EPYC).", "r²SCAN relaxation of the crystal with its guest, in VASP, 2 runs (64 atoms): 1,305 to 1,465 s each on 32 vCPUs (AMD EPYC, Intel Xeon).", "r²SCAN relaxation of the crystal with its guest, from a shake, in VASP (64 atoms): 2,608 s on 32 vCPUs (Intel Xeon)."]}